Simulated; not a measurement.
{"formula": "LaNi10Si2", "space_group": "P4/nmm", "property": "Bader charges", "method": {"name": "r²SCAN, with Bader's analysis of the density", "program": "our DFT code", "known_error": "In our tests on over 100 crystals, our DFT code's and VASP's mean charges of an element differed by 0.01 e in the median, and by about 0.3 e at most, in perchlorates, where our DFT code's match a calculation with all the electrons."}, "notes": ["Sites are numbered by element in the order of the structure's list, and are given only where an element's atoms differ by 0.05 e or more.", "A Bader charge is not an oxidation state: in a salt it's usually smaller, and in an alloy it also counts how the atoms share the space.", "Our own script averages the atoms' charges, and gives any maximum of the density on a bond between two like atoms of a non-metal or metalloid to those atoms.", "Electrons between the atoms, as in an electride, count as an atom's unless the density has a maximum there."], "caution": "The crystal's structure or ground state is in some doubt; see the notes after the results.", "values": {"mean_charges_e": {"La": 1.47, "Ni": -0.21, "Si": 0.31}, "charges_of_unlike_sites_e": {"Ni1": -0.32, "Ni2": -0.31, "Ni3": -0.05}, "mean_basin_volumes_Å3": {"La": 18.0, "Ni": 11.7, "Si": 11.4}}, "structure": {"origin_choice": 2, "cell": {"a": 8.235, "c": 4.651}, "sites": [["La", "2c", 0.25, 0.25, 0.2062], ["Ni", "4d", 0, 0, 0], ["Ni", "8i", 0.25, 0.015, 0.7227], ["Ni", "8i", 0.25, 0.6061, 0.2314], ["Si", "4e", 0, 0, 0.5]], "relaxed_in": "r²SCAN", "starting_structure": "a guess, made by putting other elements into another crystal's structure, and relaxing or resizing it with learned potentials"}, "ground_state": {"method": "r²SCAN", "program": "our DFT code", "energy_above_hull_meV_per_atom": 42, "magnetic_order": "antiferromagnetic", "kind_of_order_is_decided_in_this_method": false}, "notes_on_the_results": {"notes": ["The remaining notes are on the crystal's structure and ground state.", "The magnetic order is undecided, since the lowest states are too close to rank with confidence. DFT often gives a metal weak moments that the real one lacks, so this one's may not be real."]}, "run_times": {"this_property": ["Our DFT code, r²SCAN single point with Bader charges (26 atoms, 300 k-points, spin-polarised): 5.8 min on 16 vCPUs (Intel Xeon)."]}}